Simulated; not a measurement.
{"what": "One Ar atom of 25 eV hits fluorinated monoclinic HfO₂(-111), with 18.3 F per nm², after 4.6 exchanges per nm² of O for 2 F, along the normal, as an ion from a plasma would", "aimed_at": "a point 0.1 Å from the highest Hf atom", "series": "Other records change one of the energy, the projectile, the angle, the aim and the surface.", "method": "Born–Oppenheimer dynamics on r²SCAN forces from plane-wave PAW DFT in VASP, at a cutoff of 400 eV, with the PAW files F_GW_new, Hf_sv_GW, O_GW_new and Ar_GW, the Γ point, Gaussian smearing of 0.08 eV and no dipole correction. Our script moved the atoms by velocity Verlet, with a varying time step. The slab was relaxed in r²SCAN, to forces of 0.04 eV/Å, and starts at rest, with no thermal or zero-point motion. The Ar arrives as a neutral atom with 25 eV far from the surface, and stands for an ion that has been neutralised on its way in. The atoms at the slab's back are on weak springs, with friction and a mass of at least 16 daltons, so that they take up the shock as a deep solid would. Atoms over 4.6 Å to the side of the first contact have a weaker friction, which takes up what would have spread sideways, unless the projectile has touched them or they're off their sites. Spin-polarised states are tried as atoms come loose. They're also tried every 70 steps while a bond is broken. If a trial's state is lower, and the atom or group that gains the moment is loose, that gets the difference back as motion, having been pulled back by too high a state. Otherwise the difference is lost. Whatever comes clear of the slab is taken out of the cell, and its energy is corrected for the rest of its way by calculating it and the slab apart. The run ends 60 fs after the last atom had 1 eV or was on its way out, or at a limit of time or steps. It goes on for up to 510 fs after the hardest collision while a halogen, or a projectile heavier than He, is driven in and most of the energy is potential, since it may then rebound. If a bond has changed, an atom other than H is over 2 Å from its place, or the slab has gained or lost an atom, it's then relaxed with its back held, which is a sudden quench.", "surface": "The slab was cut from the bulk crystal, with 3 trilayers, of which the lowest is held. Some of the top layer's O were each exchanged for two F, at places that were sought with the learned potential PET-MAD and ranked in r²SCAN+rVV10. That layer is an oxyfluoride, with about a quarter of the F below the surface. Its back has the same ending, which is held too. The modified layer is the lowest of 18,042 structures that a search on learned potentials tried, of which r²SCAN+rVV10 in our DFT code relaxed and ranked the best. It needn't be the form that a plasma leaves. The cell is Hf₃₆O₄₂F₆₀, over 131 Å², and 13.2 Å thick. Here only 45 atoms count as its back, and the rest are free. Before the impact, as judged by distance, 60 of the cell's 60 F atoms are already bonded to the host.", "known_errors": "This is one trajectory, and no yield or mean. The first collision changes smoothly with the aim and the energy, but what leaves and what damage stays can change wholly with a shift of a few tenths of an Å, as a real surface's vibrations would bring. The surface is undamaged, where one under a plasma is soon disordered. The electrons stay in their ground state, so an ion's neutralisation energy and any heating of the electrons are left out. Along the part of its path that lies no more than 1 Å outside the slab, Lindhard and Scharff's formula puts the projectile's loss to them at 0.5 eV (2% of its energy), which is only a rough guide for so slow an atom, and ignores the slab's gap, which should lessen it. The usual cells' sizes and frictions were tested with the learned potential NEP89 and a ZBL repulsion, on 780 impacts of Ar at 25 to 75 eV on 13 surfaces, against cells of about 800 to 1,500 atoms, which for the amorphous ones were wider but no deeper. The projectile's fate was the same in 97%, and the energy that it kept differed by a mean 0.4% of the impact's. Where either cell lost an atom off its top, both lost as many in about 70%. The counts of broken bonds differed by 28% of their mean. This sort of impact hasn't been checked against measurements.", "doubts": ["Some of these results are doubtful; see the notes after them."], "depths": "Depths count down from the host's top, which is the highest atom of its own elements in the slab at rest, outside any loose molecule, and are negative above that. Bonds are judged by distance.", "first_atoms_near_the_line_of_flight_in_r²SCAN": [{"atom": "F", "depth_Å": -1.24, "off_the_line_by_Å": 1.35, "bonded_to": "1 Hf", "its_shortest_bond_Å": 1.87, "Bader_charge_e": -0.64}, {"atom": "F", "depth_Å": -1.01, "off_the_line_by_Å": 1.67, "bonded_to": "1 Hf", "its_shortest_bond_Å": 1.88, "Bader_charge_e": -0.64}, {"atom": "Hf", "depth_Å": 0.0, "off_the_line_by_Å": 0.1, "bonded_to": "6 F", "its_shortest_bond_Å": 1.87, "Bader_charge_e": 2.77}, {"atom": "F", "depth_Å": -0.42, "off_the_line_by_Å": 1.99, "bonded_to": "2 Hf", "its_shortest_bond_Å": 2.09, "Bader_charge_e": -0.72}], "outcome_in_r²SCAN": "The Ar is reflected, and keeps 7.35 eV (29.4% of its energy). Nothing else leaves within 429 fs. Once relaxed, atoms of the slab that have moved by over 1 Å: 1 Hf and 2 F (the deepest began 2.5 Å beneath the host's top). The furthest move is 4.26 Å. Bonds between its remaining atoms that are broken: 2 Hf–F. New ones: 4 Hf–F (2.11 to 2.35 Å).", "the_trajectory_in_r²SCAN": {"fs": 429, "steps": 176, "the_projectile's_greatest_depth_Å": -1.61, "its_closest_approaches_Å": {"F": 1.82, "Hf": 1.67}, "what_came_clear": [{"what": "Ar", "through": "the top", "clear_after_fs": 75, "kinetic_energy_far_away_eV": 7.35, "degrees_from_the_normal": 21, "turned_by_degrees": 159, "cost_of_the_rest_of_its_way_when_taken_out_eV": 0.02}], "greatest_kinetic_energy_of_one_of_the_slab's_atoms_eV": {"O": {"in_the_trajectory": 0.42, "from_a_head-on_collision_of_two_free_atoms": 20.42}, "Hf": {"in_the_trajectory": 6.07, "from_a_head-on_collision_of_two_free_atoms": 14.94}, "F": {"in_the_trajectory": 4.98, "from_a_head-on_collision_of_two_free_atoms": 21.84}}, "where_the_energy_is_at_the_end_eV": {"the_motion_of_all_that_left": 7.35, "the_motion_of_all_that_stayed": 5.83, "potential_energy": 7.45, "taken_up_by_friction": 5.06, "lost_by_the_total's_error": -0.7}, "some_steps": {"columns": ["fs", "the projectile's depth, Å", "its kinetic energy, eV", "its nearest atom, Å", "the slab's kinetic energy, eV", "the potential energy, eV"], "rows": [[1.2, -4.41, 25.03, "F 3.44", 0.0, -0.03], [7.1, -3.76, 24.96, "F 2.86", 0.0, 0.03], [13.0, -3.12, 24.27, "F 2.32", 0.01, 0.69], [19.0, -2.49, 20.67, "F 1.91", 0.44, 3.86], [26.8, -1.82, 9.38, "Hf 1.83", 4.85, 10.71], [31.4, -1.62, 1.28, "Hf 1.67", 8.43, 15.35], [42.8, -1.98, 7.17, "Hf 2.32", 11.97, 5.88], [53.2, -2.56, 7.5, "F 2.83", 9.47, 8.08], [64.0, -3.16, 7.4, "F 3.33", 8.31, 9.32], [74.9, -3.77, 7.37, "F 3.90", 9.06, 8.6], [115.3, null, null, null, 8.89, 8.48], [407.6, null, null, null, 6.02, 7.57]]}}, "the_hardest_collision": {"about": "The step with the greatest force on the projectile, before anything had left. Its potential energy counts from the slab at rest and the projectile far away, and is a single point in each method on r²SCAN's structures.", "fs": 31.4, "depth_Å": -1.62, "nearest_atom": "Hf", "distance_Å": 1.67, "r²SCAN_force_eV_per_Å": 51.8, "the_projectile's_kinetic_energy_eV": 1.28, "potential_energy_eV": {"r²SCAN": 15.35, "r²SCAN+rVV10": 15.22, "PBEsol": 14.69, "RPBE": 15.91}, "the_methods'_spread": "1.22 eV, which is 5% of the impact's energy"}, "afterwards": {"about": "The slab was relaxed in r²SCAN to forces of 0.06 eV/Å, which can leave a few tenths of an eV of strain. The lasting energy is that of this slab, and of each atom or group that was taken out, relaxed and at rest, over the untouched slab's and the free projectile's. The other methods' are single points on r²SCAN's structures.", "lasting_energy_eV (negative is downhill)": {"r²SCAN": 1.65, "r²SCAN+rVV10": 1.44, "PBEsol": 1.61, "RPBE": 2.52}, "methods_on_its_sign": "they agree", "starting_places_with_no_like_atom_within_1_Å": "1 Hf and 2 F", "the_furthest_moves_of_over_1_Å": ["F from 1.08 -0.80 1.24 to 2.58 -3.16 -1.97", "F from 2.98 -3.92 -2.54 to 3.29 -4.45 -3.79", "Hf from -0.09 -0.03 0.00 to -0.68 0.15 -1.11"]}, "starting_structure": {"about": "36 atoms at and beneath the first contact, relaxed in r²SCAN. All places are in Cartesian Å, with x and y from the aim, and z from the host's top. The line of flight crosses x = y = 0 at z = 0.00.", "cell": [[11.87, 0.0, 0.0], [-4.945, 11.033, 0.0], [0.0, 0.0, 27.2]], "r²SCAN_gap_on_these_k-points_eV": 5.08, "atoms": ["F 1.08 -0.80 1.24", "F -1.66 0.19 1.01", "F 0.45 1.94 0.42", "F 0.67 4.51 0.41", "F -2.05 3.32 0.27", "Hf -0.09 -0.03 0.00", "Hf -0.56 3.30 -0.86", "F -1.05 -1.58 -0.97", "F 4.81 1.41 -1.02", "F -0.72 5.31 -1.32", "F 1.37 -0.60 -1.50", "F -0.61 1.32 -1.56", "F -4.25 2.84 -1.62", "F -3.38 -2.66 -1.92", "F 1.11 3.67 -2.12", "F 0.18 -3.34 -2.14", "F 2.42 1.52 -2.19", "F -5.16 0.34 -2.27", "F -1.82 3.29 -2.53", "F 2.98 -3.92 -2.54", "F -2.42 -0.43 -2.68", "O 3.90 -0.61 -2.90", "Hf -1.51 -2.32 -2.92", "F -2.23 -4.31 -3.08", "Hf 1.89 -0.10 -3.44", "F -0.08 -0.87 -3.47", "Hf 1.23 -4.17 -3.68", "Hf 2.22 3.21 -3.75", "Hf -4.09 -0.26 -3.86", "F 0.79 1.66 -4.01", "O 2.27 -2.16 -4.04", "O -3.33 1.59 -4.17", "O -3.12 -2.21 -4.32", "O 3.25 1.41 -4.39", "O -0.38 -3.18 -4.54", "F -1.24 0.62 -5.39"]}, "notes_on_the_results": {"doubts": ["The total energy rose by up to 0.70 eV (3% of the impact's energy)."]}, "run_times": ["r²SCAN relaxation in VASP (138 atoms): 2,755 s on 32 vCPUs (Intel Xeon).", "single points of a free atom or molecule in VASP, in several spin states (r²SCAN) (1 atoms): 32 s on 16 vCPUs (AMD EPYC).", "a leg of a r²SCAN trajectory in VASP, 3 runs (139 atoms): 810 to 7,333 s each on 32 vCPUs (AMD EPYC).", "r²SCAN relaxation in VASP, after an impact (138 atoms): 4,875 s on 32 vCPUs (Intel Xeon).", "single points in VASP (r²SCAN, r²SCAN+rVV10, PBEsol, RPBE), 3 runs (138 to 139 atoms): 495 to 686 s each on 32 vCPUs (AMD EPYC, Intel Xeon).", "single points of a free atom or molecule in VASP, in several spin states (r²SCAN, r²SCAN+rVV10, PBEsol, RPBE) (1 atoms): 54 s on 16 vCPUs (AMD EPYC).", "r²SCAN single point in VASP, with Bader's charges by critic2 (138 atoms): 409 s on 32 vCPUs (AMD EPYC)."]}